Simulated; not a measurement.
{"series": "Thermal ALD from [Cu(iPr-amd)]2 and AlCl3 and then H2", "what_changes": "the film or its face", "about": "These values are gathered from the members' own records, and the series may have further members that aren't given here. A pair of members is compared in the methods that have both. The methods disagree on it if two put it in opposite orders, each by more than any stated margin, and it's otherwise too close to tell if one is within that margin. Signs are counted likewise. A percentage is null where the mean size is within the margin. Agreement between methods doesn't show that they're right.", "quantities": [{"quantity": "the lowest temperature at which the precursor by itself goes on depositing its metal, or a carbide, nitride, oxide or phosphide of it, in K", "methods_and_checks": ["Our own mean-field simulations of thermal ALD on one face of the film, every 25 °C from 50 to 650 °C, with rate constants from plane-wave DFT: rev-vdW-DF2's structures and vibrations, and each functional's single points. Doses are 10 Pa of the precursor for 2 s and 100 Pa of each co-reactant for 10 s. optB88-vdW is close kin to rev-vdW-DF2, and RPBE has no dispersion, which can give a molecule a false barrier to landing. The model has only the film's own surface and buries free carbon only where a quantity says so, so it can miss the decomposition that ends a real window. It assumes that by-products never return, so that an uphill cycle can run, that a dose of Si or B limits itself, and that just one layer of a compound film can react in a cycle, and mixes freely. It also assumes that H and a co-reactant's own species don't crowd the precursor's, though in DFT's layers they do. Many windows rest on that, so a note gives rev-vdW-DF2's value with shared crowding where it differs. Each cycle has its own list of steps, whose choice can change a carbon-bearing precursor's growth hundreds of times, and decide whether there is any. A full layer can jam, since a step's products need their whole size in it, which can give a false lack of growth. Growth can be very sensitive to those sizes: making one residue 7% smaller cut one cycle's a hundredfold, and giving fragments that differ only in H their own sizes, in place of one, moved some onsets by over 200 K, in several functionals alike. Growth counts as the film's where it's near its composition, the precursor doesn't go on depositing with its residues, and no one foreign solid stays favoured, with over one atom a nm² of its foreign elements on the face, through all the doses (in unlimited growth, the precursor's) of the last cycle, or of most of the last ones where they swing. One usually is after some dose, so a real film may be impure. Growth doesn't count as self-limited where a longer dose of the precursor, or of a co-reactant with Al or Zn, was found to raise the deposit steeply, to several layers. All four functionals put every checked deposition from a halide, a carbonyl or RuO4 too far uphill, by about half of its enthalpy's mean size, so a lack of growth, or etching, may be false even where they agree. This model missed our pass mark against published processes (70% of each outcome right, and temperatures within 50 K, better than guessing their median and 75% in order). So did an earlier version, whose cases guided its changes. It ran at its own doses, on flat faces, and is fitted to no case, but wasn't built blind to any. Growth counted, self-limited or not, at any temperature that the paper tried, unless one foreign solid stayed favoured. The figures are rev-vdW-DF2's. Its new cases are too few for a pass. Of 6 processes that grew the metal, it grew it in 3, but all of those are just old cases with one more dose. In 6 that grew an oxide or a nitride, it grew no metal, but nothing else either. For 7 precursors, its temperatures of decomposition were a mean 219 K from the published ones (42% of the absolute temperature; +162 K with its sign), or 120 K (23%; +40 K) if their carbon can become graphite, against 85 K for guessing their median. Many of the published ones are only upper bounds, and one is disputed. On the old cases, which are no test of the changes, it grew the metal in 19 of the 24 that did (RPBE in 4, and rev-vdW-DF2 in 2 if every adsorbate crowds every other), and wrongly in 3 of the 11 that didn't. It was off by 78 K (16%; +58 K) in 18 lowest reported temperatures of growth, against 47 K for guessing, and by 267 K (50%; +255 K) in 8 of decomposition, or 126 K (24%; +37 K) with graphite, against 86 K. Temperatures outside 50 to 650 °C count as those ends, and without graphite 9 of the 15 precursors didn't decompose below 650 °C. Most of the processes that grew the metal burn the ligands of Ru, Rh or Ir, and none confirms the model's growth from a chloride, or of a silicide or an aluminide. The model also missed our pass mark on published processes for Co, Cu, Ni, Pt, W and four nitrides, with no silicide or aluminide among them. They were listed beforehand, but the model was then changed after runs on closely related cycles, and a few weren't calculated. In rev-vdW-DF2 it grew the metal in 13 of 15 that did (7 if every adsorbate crowds every other, and 4 in RPBE), though two of those were only a Cu precursor's own decomposition. The count stayed at 13 until more of nitrogen's steps were added, which made it 14, but that came after these results had been seen, so the gain is no test. It grew the metal in just 2 of 12 more that had been set aside as poorer tests. It grew a conducting nitride in 2 of 10 that did, and only from 450 °C. Of 28 that gave an oxide, another nitride or nothing, it wrongly grew the conductor in 11 (4 with that crowding), and nothing in 14. With O₂ or O₃ as the only co-reactant, all 12 processes of Co, Cu, Ni and W really gave oxides, but it gave the metal in 7. It was off by a mean 122 K (23% of the absolute temperature; +89 K with its sign) in 11 lowest reported temperatures of growth, most of all on the nitrides, against 79 K for guessing their median. In 11 temperatures of decomposition, many only bounds and none on Cu or Ni, it was off by 264 K (51%; +264 K), or 135 K (26%; +84 K) with graphite, against 66 K. Those figures count as 650 °C the 2 that didn't grow below that, and the 7 that didn't decompose (1 with graphite)."], "members": [{"member": "η₂-CuAl(001)", "note": "Any metal from the precursor by itself grows at this compound face's rates, though it would soon cover the face, so such growth may be false. As the precursor lands, a ligand already lets go of much of its hold on the metal, so its binding includes that, and its first barriers aren't those of the whole molecule. Whether a search finds such a form is partly chance, and can make similar precursors' binding differ by over 2 eV. The precursor's carbon has no sink in the model's main runs, so any that stays shuts the face, and limits the growth by assumption. A lack of deposition by the precursor alone, or a window's upper end, is therefore no sign that it's stable. In the other limit, if its carbon can also become graphite with no barrier, which may be too easy, the precursor alone first goes on depositing at 525 °C in rev-vdW-DF2. Only bare C atoms and chains become graphite, so any other fragments can jam the face, and delay that by over 100 K.", "rev-vdW-DF2": 823.0, "r²SCAN+rVV10": 823.0, "optB88-vdW": 848.0, "RPBE": 723.0}, {"member": "θ-CuAl₂(001)", "note": "No temperature can be given in rev-vdW-DF2, r²SCAN+rVV10, optB88-vdW and RPBE. As the precursor lands, a ligand already lets go of much of its hold on the metal, so its binding includes that, and its first barriers aren't those of the whole molecule. Whether a search finds such a form is partly chance, and can make similar precursors' binding differ by over 2 eV. The precursor's carbon has no sink in the model's main runs, so any that stays shuts the face, and limits the growth by assumption. A lack of deposition by the precursor alone, or a window's upper end, is therefore no sign that it's stable. In the other limit, if its carbon can also become graphite with no barrier, which may be too easy, the precursor alone still stops up to 650 °C in rev-vdW-DF2. Other residues, or fragments that don't reach bare C, can still shut the face, so that is no sign of stability either. Near or below the simulated amounts of Cu* and N*, DFT's layers rebuild the face or react, so their saturation is unsure, and a real face may go on reacting."}, {"member": "θ-CuAl₂(101)", "note": "With shared crowding, 648 K. Any metal from the precursor by itself grows at this compound face's rates, though it would soon cover the face, so such growth may be false. At 325 °C in r²SCAN+rVV10 the deposit rises in step with the precursor's dose, though the precursor alone deposits almost nothing. That run has only the shared steps, and may crowd the precursor's own O, N or Si differently, so either result may be false. As the precursor lands, a ligand already lets go of much of its hold on the metal, so its binding includes that, and its first barriers aren't those of the whole molecule. Whether a search finds such a form is partly chance, and can make similar precursors' binding differ by over 2 eV. The precursor's carbon has no sink in the model's main runs, so any that stays shuts the face, and limits the growth by assumption. A lack of deposition by the precursor alone, or a window's upper end, is therefore no sign that it's stable. In the other limit, if its carbon can also become graphite with no barrier, which may be too easy, the precursor alone first goes on depositing at 400 °C in rev-vdW-DF2. Only bare C atoms and chains become graphite, so any other fragments can jam the face, and delay that by over 100 K. Near or below the simulated amounts of Cu*, C* and N*, DFT's layers rebuild the face or react, so their saturation is unsure, and a real face may go on reacting.", "rev-vdW-DF2": 598.0, "r²SCAN+rVV10": 498.0, "optB88-vdW": 623.0, "RPBE": 523.0}], "agreement": {"margin": 25.0, "all methods but RPBE": {"on_each_member's_sign": {"agree": 2, "disagree": 0}, "on_each_pair's_order": {"agree": 1, "disagree": 0}}, "all methods": {"on_each_member's_sign": {"agree": 2, "disagree": 0}, "on_each_pair's_order": {"agree": 1, "disagree": 0}}, "r²SCAN+rVV10 against rev-vdW-DF2": {"on_each_member's_sign": {"agree": 2, "disagree": 0}, "on_each_pair's_order": {"agree": 1, "disagree": 0}, "mean_difference": -50.0, "mean_absolute_difference_as_percent_of_the_mean_size": 7.0, "mean_absolute_difference_in_changes_between_members_as_percent_of_their_mean_size": 44.4}, "optB88-vdW against rev-vdW-DF2": {"on_each_member's_sign": {"agree": 2, "disagree": 0}, "on_each_pair's_order": {"agree": 1, "disagree": 0}, "mean_difference": 25.0, "mean_absolute_difference_as_percent_of_the_mean_size": 3.5, "mean_absolute_difference_in_changes_between_members_as_percent_of_their_mean_size": 0.0}, "RPBE against rev-vdW-DF2": {"on_each_member's_sign": {"agree": 2, "disagree": 0}, "on_each_pair's_order": {"agree": 1, "disagree": 0}, "mean_difference": -87.5, "mean_absolute_difference_as_percent_of_the_mean_size": 12.3, "mean_absolute_difference_in_changes_between_members_as_percent_of_their_mean_size": 11.1}}}, {"quantity": "the lowest temperature at which one dose of the precursor by itself leaves a C atom a nm² in broken ligands, in K", "methods_and_checks": ["Our own mean-field simulations of thermal ALD on one face of the film, every 25 °C from 50 to 650 °C, with rate constants from plane-wave DFT: rev-vdW-DF2's structures and vibrations, and each functional's single points. Doses are 10 Pa of the precursor for 2 s and 100 Pa of each co-reactant for 10 s. optB88-vdW is close kin to rev-vdW-DF2, and RPBE has no dispersion, which can give a molecule a false barrier to landing. The model has only the film's own surface and buries free carbon only where a quantity says so, so it can miss the decomposition that ends a real window. It assumes that by-products never return, so that an uphill cycle can run, that a dose of Si or B limits itself, and that just one layer of a compound film can react in a cycle, and mixes freely. It also assumes that H and a co-reactant's own species don't crowd the precursor's, though in DFT's layers they do. Many windows rest on that, so a note gives rev-vdW-DF2's value with shared crowding where it differs. Each cycle has its own list of steps, whose choice can change a carbon-bearing precursor's growth hundreds of times, and decide whether there is any. A full layer can jam, since a step's products need their whole size in it, which can give a false lack of growth. Growth can be very sensitive to those sizes: making one residue 7% smaller cut one cycle's a hundredfold, and giving fragments that differ only in H their own sizes, in place of one, moved some onsets by over 200 K, in several functionals alike. Growth counts as the film's where it's near its composition, the precursor doesn't go on depositing with its residues, and no one foreign solid stays favoured, with over one atom a nm² of its foreign elements on the face, through all the doses (in unlimited growth, the precursor's) of the last cycle, or of most of the last ones where they swing. One usually is after some dose, so a real film may be impure. Growth doesn't count as self-limited where a longer dose of the precursor, or of a co-reactant with Al or Zn, was found to raise the deposit steeply, to several layers. All four functionals put every checked deposition from a halide, a carbonyl or RuO4 too far uphill, by about half of its enthalpy's mean size, so a lack of growth, or etching, may be false even where they agree. This model missed our pass mark against published processes (70% of each outcome right, and temperatures within 50 K, better than guessing their median and 75% in order). So did an earlier version, whose cases guided its changes. It ran at its own doses, on flat faces, and is fitted to no case, but wasn't built blind to any. Growth counted, self-limited or not, at any temperature that the paper tried, unless one foreign solid stayed favoured. The figures are rev-vdW-DF2's. Its new cases are too few for a pass. Of 6 processes that grew the metal, it grew it in 3, but all of those are just old cases with one more dose. In 6 that grew an oxide or a nitride, it grew no metal, but nothing else either. For 7 precursors, its temperatures of decomposition were a mean 219 K from the published ones (42% of the absolute temperature; +162 K with its sign), or 120 K (23%; +40 K) if their carbon can become graphite, against 85 K for guessing their median. Many of the published ones are only upper bounds, and one is disputed. On the old cases, which are no test of the changes, it grew the metal in 19 of the 24 that did (RPBE in 4, and rev-vdW-DF2 in 2 if every adsorbate crowds every other), and wrongly in 3 of the 11 that didn't. It was off by 78 K (16%; +58 K) in 18 lowest reported temperatures of growth, against 47 K for guessing, and by 267 K (50%; +255 K) in 8 of decomposition, or 126 K (24%; +37 K) with graphite, against 86 K. Temperatures outside 50 to 650 °C count as those ends, and without graphite 9 of the 15 precursors didn't decompose below 650 °C. Most of the processes that grew the metal burn the ligands of Ru, Rh or Ir, and none confirms the model's growth from a chloride, or of a silicide or an aluminide. The model also missed our pass mark on published processes for Co, Cu, Ni, Pt, W and four nitrides, with no silicide or aluminide among them. They were listed beforehand, but the model was then changed after runs on closely related cycles, and a few weren't calculated. In rev-vdW-DF2 it grew the metal in 13 of 15 that did (7 if every adsorbate crowds every other, and 4 in RPBE), though two of those were only a Cu precursor's own decomposition. The count stayed at 13 until more of nitrogen's steps were added, which made it 14, but that came after these results had been seen, so the gain is no test. It grew the metal in just 2 of 12 more that had been set aside as poorer tests. It grew a conducting nitride in 2 of 10 that did, and only from 450 °C. Of 28 that gave an oxide, another nitride or nothing, it wrongly grew the conductor in 11 (4 with that crowding), and nothing in 14. With O₂ or O₃ as the only co-reactant, all 12 processes of Co, Cu, Ni and W really gave oxides, but it gave the metal in 7. It was off by a mean 122 K (23% of the absolute temperature; +89 K with its sign) in 11 lowest reported temperatures of growth, most of all on the nitrides, against 79 K for guessing their median. In 11 temperatures of decomposition, many only bounds and none on Cu or Ni, it was off by 264 K (51%; +264 K), or 135 K (26%; +84 K) with graphite, against 66 K. Those figures count as 650 °C the 2 that didn't grow below that, and the 7 that didn't decompose (1 with graphite)."], "members": [{"member": "η₂-CuAl(001)", "note": "Any metal from the precursor by itself grows at this compound face's rates, though it would soon cover the face, so such growth may be false. As the precursor lands, a ligand already lets go of much of its hold on the metal, so its binding includes that, and its first barriers aren't those of the whole molecule. Whether a search finds such a form is partly chance, and can make similar precursors' binding differ by over 2 eV. The precursor's carbon has no sink in the model's main runs, so any that stays shuts the face, and limits the growth by assumption. A lack of deposition by the precursor alone, or a window's upper end, is therefore no sign that it's stable. In the other limit, if its carbon can also become graphite with no barrier, which may be too easy, the precursor alone first goes on depositing at 525 °C in rev-vdW-DF2. Only bare C atoms and chains become graphite, so any other fragments can jam the face, and delay that by over 100 K.", "rev-vdW-DF2": 373.0, "r²SCAN+rVV10": 373.0, "optB88-vdW": 348.0, "RPBE": 498.0}, {"member": "θ-CuAl₂(001)", "note": "Perhaps lower in rev-vdW-DF2, r²SCAN+rVV10, optB88-vdW and RPBE. As the precursor lands, a ligand already lets go of much of its hold on the metal, so its binding includes that, and its first barriers aren't those of the whole molecule. Whether a search finds such a form is partly chance, and can make similar precursors' binding differ by over 2 eV. The precursor's carbon has no sink in the model's main runs, so any that stays shuts the face, and limits the growth by assumption. A lack of deposition by the precursor alone, or a window's upper end, is therefore no sign that it's stable. In the other limit, if its carbon can also become graphite with no barrier, which may be too easy, the precursor alone still stops up to 650 °C in rev-vdW-DF2. Other residues, or fragments that don't reach bare C, can still shut the face, so that is no sign of stability either. Near or below the simulated amounts of Cu* and N*, DFT's layers rebuild the face or react, so their saturation is unsure, and a real face may go on reacting.", "rev-vdW-DF2": 323.0, "r²SCAN+rVV10": 323.0, "optB88-vdW": 323.0, "RPBE": 323.0}, {"member": "θ-CuAl₂(101)", "note": "With shared crowding, 498 K. Any metal from the precursor by itself grows at this compound face's rates, though it would soon cover the face, so such growth may be false. At 325 °C in r²SCAN+rVV10 the deposit rises in step with the precursor's dose, though the precursor alone deposits almost nothing. That run has only the shared steps, and may crowd the precursor's own O, N or Si differently, so either result may be false. As the precursor lands, a ligand already lets go of much of its hold on the metal, so its binding includes that, and its first barriers aren't those of the whole molecule. Whether a search finds such a form is partly chance, and can make similar precursors' binding differ by over 2 eV. The precursor's carbon has no sink in the model's main runs, so any that stays shuts the face, and limits the growth by assumption. A lack of deposition by the precursor alone, or a window's upper end, is therefore no sign that it's stable. In the other limit, if its carbon can also become graphite with no barrier, which may be too easy, the precursor alone first goes on depositing at 400 °C in rev-vdW-DF2. Only bare C atoms and chains become graphite, so any other fragments can jam the face, and delay that by over 100 K. Near or below the simulated amounts of Cu*, C* and N*, DFT's layers rebuild the face or react, so their saturation is unsure, and a real face may go on reacting.", "rev-vdW-DF2": 398.0, "r²SCAN+rVV10": 423.0, "optB88-vdW": 398.0, "RPBE": 448.0}], "agreement": {"margin": 25.0, "all methods but RPBE": {"on_each_member's_sign": {"agree": 3, "disagree": 0}, "on_each_pair's_order": {"agree": 1, "disagree": 0, "too_close_to_tell": 2}}, "all methods": {"on_each_member's_sign": {"agree": 3, "disagree": 0}, "on_each_pair's_order": {"agree": 1, "disagree": 1, "too_close_to_tell": 1}}, "r²SCAN+rVV10 against rev-vdW-DF2": {"on_each_member's_sign": {"agree": 3, "disagree": 0}, "on_each_pair's_order": {"agree": 2, "disagree": 0, "too_close_to_tell": 1}, "mean_difference": 8.33, "mean_absolute_difference_as_percent_of_the_mean_size": 2.3, "mean_absolute_difference_in_changes_between_members_as_percent_of_their_mean_size": 33.3}, "optB88-vdW against rev-vdW-DF2": {"on_each_member's_sign": {"agree": 3, "disagree": 0}, "on_each_pair's_order": {"agree": 1, "disagree": 0, "too_close_to_tell": 2}, "mean_difference": -8.33, "mean_absolute_difference_as_percent_of_the_mean_size": 2.3, "mean_absolute_difference_in_changes_between_members_as_percent_of_their_mean_size": 33.3}, "RPBE against rev-vdW-DF2": {"on_each_member's_sign": {"agree": 3, "disagree": 0}, "on_each_pair's_order": {"agree": 2, "disagree": 0, "too_close_to_tell": 1}, "mean_difference": 58.3, "mean_absolute_difference_as_percent_of_the_mean_size": 16.0, "mean_absolute_difference_in_changes_between_members_as_percent_of_their_mean_size": 166.7}}}, {"quantity": "the lowest temperature at which the precursor by itself goes on depositing if its carbon can also become graphite with no barrier, in K", "methods_and_checks": ["Our own mean-field simulations of thermal ALD on one face of the film, every 25 °C from 50 to 650 °C, with rate constants from plane-wave DFT: rev-vdW-DF2's structures and vibrations, and each functional's single points. Doses are 10 Pa of the precursor for 2 s and 100 Pa of each co-reactant for 10 s. optB88-vdW is close kin to rev-vdW-DF2, and RPBE has no dispersion, which can give a molecule a false barrier to landing. The model has only the film's own surface and buries free carbon only where a quantity says so, so it can miss the decomposition that ends a real window. It assumes that by-products never return, so that an uphill cycle can run, that a dose of Si or B limits itself, and that just one layer of a compound film can react in a cycle, and mixes freely. It also assumes that H and a co-reactant's own species don't crowd the precursor's, though in DFT's layers they do. Many windows rest on that, so a note gives rev-vdW-DF2's value with shared crowding where it differs. Each cycle has its own list of steps, whose choice can change a carbon-bearing precursor's growth hundreds of times, and decide whether there is any. A full layer can jam, since a step's products need their whole size in it, which can give a false lack of growth. Growth can be very sensitive to those sizes: making one residue 7% smaller cut one cycle's a hundredfold, and giving fragments that differ only in H their own sizes, in place of one, moved some onsets by over 200 K, in several functionals alike. Growth counts as the film's where it's near its composition, the precursor doesn't go on depositing with its residues, and no one foreign solid stays favoured, with over one atom a nm² of its foreign elements on the face, through all the doses (in unlimited growth, the precursor's) of the last cycle, or of most of the last ones where they swing. One usually is after some dose, so a real film may be impure. Growth doesn't count as self-limited where a longer dose of the precursor, or of a co-reactant with Al or Zn, was found to raise the deposit steeply, to several layers. All four functionals put every checked deposition from a halide, a carbonyl or RuO4 too far uphill, by about half of its enthalpy's mean size, so a lack of growth, or etching, may be false even where they agree. This model missed our pass mark against published processes (70% of each outcome right, and temperatures within 50 K, better than guessing their median and 75% in order). So did an earlier version, whose cases guided its changes. It ran at its own doses, on flat faces, and is fitted to no case, but wasn't built blind to any. Growth counted, self-limited or not, at any temperature that the paper tried, unless one foreign solid stayed favoured. The figures are rev-vdW-DF2's. Its new cases are too few for a pass. Of 6 processes that grew the metal, it grew it in 3, but all of those are just old cases with one more dose. In 6 that grew an oxide or a nitride, it grew no metal, but nothing else either. For 7 precursors, its temperatures of decomposition were a mean 219 K from the published ones (42% of the absolute temperature; +162 K with its sign), or 120 K (23%; +40 K) if their carbon can become graphite, against 85 K for guessing their median. Many of the published ones are only upper bounds, and one is disputed. On the old cases, which are no test of the changes, it grew the metal in 19 of the 24 that did (RPBE in 4, and rev-vdW-DF2 in 2 if every adsorbate crowds every other), and wrongly in 3 of the 11 that didn't. It was off by 78 K (16%; +58 K) in 18 lowest reported temperatures of growth, against 47 K for guessing, and by 267 K (50%; +255 K) in 8 of decomposition, or 126 K (24%; +37 K) with graphite, against 86 K. Temperatures outside 50 to 650 °C count as those ends, and without graphite 9 of the 15 precursors didn't decompose below 650 °C. Most of the processes that grew the metal burn the ligands of Ru, Rh or Ir, and none confirms the model's growth from a chloride, or of a silicide or an aluminide. The model also missed our pass mark on published processes for Co, Cu, Ni, Pt, W and four nitrides, with no silicide or aluminide among them. They were listed beforehand, but the model was then changed after runs on closely related cycles, and a few weren't calculated. In rev-vdW-DF2 it grew the metal in 13 of 15 that did (7 if every adsorbate crowds every other, and 4 in RPBE), though two of those were only a Cu precursor's own decomposition. The count stayed at 13 until more of nitrogen's steps were added, which made it 14, but that came after these results had been seen, so the gain is no test. It grew the metal in just 2 of 12 more that had been set aside as poorer tests. It grew a conducting nitride in 2 of 10 that did, and only from 450 °C. Of 28 that gave an oxide, another nitride or nothing, it wrongly grew the conductor in 11 (4 with that crowding), and nothing in 14. With O₂ or O₃ as the only co-reactant, all 12 processes of Co, Cu, Ni and W really gave oxides, but it gave the metal in 7. It was off by a mean 122 K (23% of the absolute temperature; +89 K with its sign) in 11 lowest reported temperatures of growth, most of all on the nitrides, against 79 K for guessing their median. In 11 temperatures of decomposition, many only bounds and none on Cu or Ni, it was off by 264 K (51%; +264 K), or 135 K (26%; +84 K) with graphite, against 66 K. Those figures count as 650 °C the 2 that didn't grow below that, and the 7 that didn't decompose (1 with graphite)."], "members": [{"member": "η₂-CuAl(001)", "note": "With shared crowding, 823 K. Any metal from the precursor by itself grows at this compound face's rates, though it would soon cover the face, so such growth may be false. As the precursor lands, a ligand already lets go of much of its hold on the metal, so its binding includes that, and its first barriers aren't those of the whole molecule. Whether a search finds such a form is partly chance, and can make similar precursors' binding differ by over 2 eV. The precursor's carbon has no sink in the model's main runs, so any that stays shuts the face, and limits the growth by assumption. A lack of deposition by the precursor alone, or a window's upper end, is therefore no sign that it's stable. In the other limit, if its carbon can also become graphite with no barrier, which may be too easy, the precursor alone first goes on depositing at 525 °C in rev-vdW-DF2. Only bare C atoms and chains become graphite, so any other fragments can jam the face, and delay that by over 100 K.", "rev-vdW-DF2": 798.0, "r²SCAN+rVV10": 823.0, "optB88-vdW": 773.0, "RPBE": 723.0}, {"member": "θ-CuAl₂(001)", "note": "No temperature can be given in rev-vdW-DF2, r²SCAN+rVV10, optB88-vdW and RPBE. As the precursor lands, a ligand already lets go of much of its hold on the metal, so its binding includes that, and its first barriers aren't those of the whole molecule. Whether a search finds such a form is partly chance, and can make similar precursors' binding differ by over 2 eV. The precursor's carbon has no sink in the model's main runs, so any that stays shuts the face, and limits the growth by assumption. A lack of deposition by the precursor alone, or a window's upper end, is therefore no sign that it's stable. In the other limit, if its carbon can also become graphite with no barrier, which may be too easy, the precursor alone still stops up to 650 °C in rev-vdW-DF2. Other residues, or fragments that don't reach bare C, can still shut the face, so that is no sign of stability either. Near or below the simulated amounts of Cu* and N*, DFT's layers rebuild the face or react, so their saturation is unsure, and a real face may go on reacting."}, {"member": "θ-CuAl₂(101)", "note": "With shared crowding, 698 K. Any metal from the precursor by itself grows at this compound face's rates, though it would soon cover the face, so such growth may be false. At 325 °C in r²SCAN+rVV10 the deposit rises in step with the precursor's dose, though the precursor alone deposits almost nothing. That run has only the shared steps, and may crowd the precursor's own O, N or Si differently, so either result may be false. As the precursor lands, a ligand already lets go of much of its hold on the metal, so its binding includes that, and its first barriers aren't those of the whole molecule. Whether a search finds such a form is partly chance, and can make similar precursors' binding differ by over 2 eV. The precursor's carbon has no sink in the model's main runs, so any that stays shuts the face, and limits the growth by assumption. A lack of deposition by the precursor alone, or a window's upper end, is therefore no sign that it's stable. In the other limit, if its carbon can also become graphite with no barrier, which may be too easy, the precursor alone first goes on depositing at 400 °C in rev-vdW-DF2. Only bare C atoms and chains become graphite, so any other fragments can jam the face, and delay that by over 100 K. Near or below the simulated amounts of Cu*, C* and N*, DFT's layers rebuild the face or react, so their saturation is unsure, and a real face may go on reacting.", "rev-vdW-DF2": 673.0, "r²SCAN+rVV10": 498.0, "optB88-vdW": 723.0, "RPBE": 523.0}], "agreement": {"margin": 25.0, "all methods but RPBE": {"on_each_member's_sign": {"agree": 2, "disagree": 0}, "on_each_pair's_order": {"agree": 1, "disagree": 0}}, "all methods": {"on_each_member's_sign": {"agree": 2, "disagree": 0}, "on_each_pair's_order": {"agree": 1, "disagree": 0}}, "r²SCAN+rVV10 against rev-vdW-DF2": {"on_each_member's_sign": {"agree": 2, "disagree": 0}, "on_each_pair's_order": {"agree": 1, "disagree": 0}, "mean_difference": -75.0, "mean_absolute_difference_as_percent_of_the_mean_size": 13.6, "mean_absolute_difference_in_changes_between_members_as_percent_of_their_mean_size": 160.0}, "optB88-vdW against rev-vdW-DF2": {"on_each_member's_sign": {"agree": 2, "disagree": 0}, "on_each_pair's_order": {"agree": 1, "disagree": 0}, "mean_difference": 12.5, "mean_absolute_difference_as_percent_of_the_mean_size": 5.1, "mean_absolute_difference_in_changes_between_members_as_percent_of_their_mean_size": 60.0}, "RPBE against rev-vdW-DF2": {"on_each_member's_sign": {"agree": 2, "disagree": 0}, "on_each_pair's_order": {"agree": 1, "disagree": 0}, "mean_difference": -112.0, "mean_absolute_difference_as_percent_of_the_mean_size": 15.3, "mean_absolute_difference_in_changes_between_members_as_percent_of_their_mean_size": 60.0}}}, {"quantity": "the width of the film's window of self-limited growth up to 400 °C, in K (25 for each temperature in it)", "methods_and_checks": ["Our own mean-field simulations of thermal ALD on one face of the film, every 25 °C from 50 to 650 °C, with rate constants from plane-wave DFT: rev-vdW-DF2's structures and vibrations, and each functional's single points. Doses are 10 Pa of the precursor for 2 s and 100 Pa of each co-reactant for 10 s. optB88-vdW is close kin to rev-vdW-DF2, and RPBE has no dispersion, which can give a molecule a false barrier to landing. The model has only the film's own surface and buries free carbon only where a quantity says so, so it can miss the decomposition that ends a real window. It assumes that by-products never return, so that an uphill cycle can run, that a dose of Si or B limits itself, and that just one layer of a compound film can react in a cycle, and mixes freely. It also assumes that H and a co-reactant's own species don't crowd the precursor's, though in DFT's layers they do. Many windows rest on that, so a note gives rev-vdW-DF2's value with shared crowding where it differs. Each cycle has its own list of steps, whose choice can change a carbon-bearing precursor's growth hundreds of times, and decide whether there is any. A full layer can jam, since a step's products need their whole size in it, which can give a false lack of growth. Growth can be very sensitive to those sizes: making one residue 7% smaller cut one cycle's a hundredfold, and giving fragments that differ only in H their own sizes, in place of one, moved some onsets by over 200 K, in several functionals alike. Growth counts as the film's where it's near its composition, the precursor doesn't go on depositing with its residues, and no one foreign solid stays favoured, with over one atom a nm² of its foreign elements on the face, through all the doses (in unlimited growth, the precursor's) of the last cycle, or of most of the last ones where they swing. One usually is after some dose, so a real film may be impure. Growth doesn't count as self-limited where a longer dose of the precursor, or of a co-reactant with Al or Zn, was found to raise the deposit steeply, to several layers. All four functionals put every checked deposition from a halide, a carbonyl or RuO4 too far uphill, by about half of its enthalpy's mean size, so a lack of growth, or etching, may be false even where they agree. This model missed our pass mark against published processes (70% of each outcome right, and temperatures within 50 K, better than guessing their median and 75% in order). So did an earlier version, whose cases guided its changes. It ran at its own doses, on flat faces, and is fitted to no case, but wasn't built blind to any. Growth counted, self-limited or not, at any temperature that the paper tried, unless one foreign solid stayed favoured. The figures are rev-vdW-DF2's. Its new cases are too few for a pass. Of 6 processes that grew the metal, it grew it in 3, but all of those are just old cases with one more dose. In 6 that grew an oxide or a nitride, it grew no metal, but nothing else either. For 7 precursors, its temperatures of decomposition were a mean 219 K from the published ones (42% of the absolute temperature; +162 K with its sign), or 120 K (23%; +40 K) if their carbon can become graphite, against 85 K for guessing their median. Many of the published ones are only upper bounds, and one is disputed. On the old cases, which are no test of the changes, it grew the metal in 19 of the 24 that did (RPBE in 4, and rev-vdW-DF2 in 2 if every adsorbate crowds every other), and wrongly in 3 of the 11 that didn't. It was off by 78 K (16%; +58 K) in 18 lowest reported temperatures of growth, against 47 K for guessing, and by 267 K (50%; +255 K) in 8 of decomposition, or 126 K (24%; +37 K) with graphite, against 86 K. Temperatures outside 50 to 650 °C count as those ends, and without graphite 9 of the 15 precursors didn't decompose below 650 °C. Most of the processes that grew the metal burn the ligands of Ru, Rh or Ir, and none confirms the model's growth from a chloride, or of a silicide or an aluminide. The model also missed our pass mark on published processes for Co, Cu, Ni, Pt, W and four nitrides, with no silicide or aluminide among them. They were listed beforehand, but the model was then changed after runs on closely related cycles, and a few weren't calculated. In rev-vdW-DF2 it grew the metal in 13 of 15 that did (7 if every adsorbate crowds every other, and 4 in RPBE), though two of those were only a Cu precursor's own decomposition. The count stayed at 13 until more of nitrogen's steps were added, which made it 14, but that came after these results had been seen, so the gain is no test. It grew the metal in just 2 of 12 more that had been set aside as poorer tests. It grew a conducting nitride in 2 of 10 that did, and only from 450 °C. Of 28 that gave an oxide, another nitride or nothing, it wrongly grew the conductor in 11 (4 with that crowding), and nothing in 14. With O₂ or O₃ as the only co-reactant, all 12 processes of Co, Cu, Ni and W really gave oxides, but it gave the metal in 7. It was off by a mean 122 K (23% of the absolute temperature; +89 K with its sign) in 11 lowest reported temperatures of growth, most of all on the nitrides, against 79 K for guessing their median. In 11 temperatures of decomposition, many only bounds and none on Cu or Ni, it was off by 264 K (51%; +264 K), or 135 K (26%; +84 K) with graphite, against 66 K. Those figures count as 650 °C the 2 that didn't grow below that, and the 7 that didn't decompose (1 with graphite)."], "members": [{"member": "η₂-CuAl(001)", "note": "Any metal from the precursor by itself grows at this compound face's rates, though it would soon cover the face, so such growth may be false. As the precursor lands, a ligand already lets go of much of its hold on the metal, so its binding includes that, and its first barriers aren't those of the whole molecule. Whether a search finds such a form is partly chance, and can make similar precursors' binding differ by over 2 eV. The precursor's carbon has no sink in the model's main runs, so any that stays shuts the face, and limits the growth by assumption. A lack of deposition by the precursor alone, or a window's upper end, is therefore no sign that it's stable. In the other limit, if its carbon can also become graphite with no barrier, which may be too easy, the precursor alone first goes on depositing at 525 °C in rev-vdW-DF2. Only bare C atoms and chains become graphite, so any other fragments can jam the face, and delay that by over 100 K. Near or below the simulated amounts of Cl*, DFT's layers rebuild the face or react, so their saturation is unsure, and a real face may go on reacting.", "rev-vdW-DF2": 0.0, "r²SCAN+rVV10": 0.0, "optB88-vdW": 0.0, "RPBE": 0.0}, {"member": "θ-CuAl₂(001)", "note": "As the precursor lands, a ligand already lets go of much of its hold on the metal, so its binding includes that, and its first barriers aren't those of the whole molecule. Whether a search finds such a form is partly chance, and can make similar precursors' binding differ by over 2 eV. The precursor's carbon has no sink in the model's main runs, so any that stays shuts the face, and limits the growth by assumption. A lack of deposition by the precursor alone, or a window's upper end, is therefore no sign that it's stable. In the other limit, if its carbon can also become graphite with no barrier, which may be too easy, the precursor alone still stops up to 650 °C in rev-vdW-DF2. Other residues, or fragments that don't reach bare C, can still shut the face, so that is no sign of stability either. At 200 °C in RPBE the cycles don't settle, but swing, and their mean is given. Such swings need the model's uniform layer, and may not be real. Near or below the simulated amounts of Cu* and N*, DFT's layers rebuild the face or react, so their saturation is unsure, and a real face may go on reacting.", "rev-vdW-DF2": 0.0, "r²SCAN+rVV10": 0.0, "optB88-vdW": 0.0, "RPBE": 0.0}, {"member": "θ-CuAl₂(101)", "note": "Any metal from the precursor by itself grows at this compound face's rates, though it would soon cover the face, so such growth may be false. At 325 °C in r²SCAN+rVV10 the deposit rises in step with the precursor's dose, though the precursor alone deposits almost nothing. That run has only the shared steps, and may crowd the precursor's own O, N or Si differently, so either result may be false. As the precursor lands, a ligand already lets go of much of its hold on the metal, so its binding includes that, and its first barriers aren't those of the whole molecule. Whether a search finds such a form is partly chance, and can make similar precursors' binding differ by over 2 eV. The precursor's carbon has no sink in the model's main runs, so any that stays shuts the face, and limits the growth by assumption. A lack of deposition by the precursor alone, or a window's upper end, is therefore no sign that it's stable. In the other limit, if its carbon can also become graphite with no barrier, which may be too easy, the precursor alone first goes on depositing at 400 °C in rev-vdW-DF2. Only bare C atoms and chains become graphite, so any other fragments can jam the face, and delay that by over 100 K. Growth counts as self-limited at 250 to 300 °C in r²SCAN+rVV10; 350 to 400 °C in RPBE, though it's unlimited at a lower temperature. Only thresholds tell the two apart, so it may still rise in step with the dose. At 125 °C in RPBE the cycles don't settle, but swing, and their mean is given. Such swings need the model's uniform layer, and may not be real. Near or below the simulated amounts of Cu*, C*, Cl* and N*, DFT's layers rebuild the face or react, so their saturation is unsure, and a real face may go on reacting.", "rev-vdW-DF2": 0.0, "r²SCAN+rVV10": 0.0, "optB88-vdW": 0.0, "RPBE": 0.0}], "agreement": {"margin": 25.0, "all methods but RPBE": {"on_each_member's_sign": {"agree": 0, "disagree": 0, "too_close_to_tell": 3}, "on_each_pair's_order": {"agree": 0, "disagree": 0, "too_close_to_tell": 3}}, "all methods": {"on_each_member's_sign": {"agree": 0, "disagree": 0, "too_close_to_tell": 3}, "on_each_pair's_order": {"agree": 0, "disagree": 0, "too_close_to_tell": 3}}, "r²SCAN+rVV10 against rev-vdW-DF2": {"on_each_member's_sign": {"agree": 0, "disagree": 0, "too_close_to_tell": 3}, "on_each_pair's_order": {"agree": 0, "disagree": 0, "too_close_to_tell": 3}, "mean_difference": 0.0, "mean_absolute_difference_as_percent_of_the_mean_size": null, "mean_absolute_difference_in_changes_between_members_as_percent_of_their_mean_size": null}, "optB88-vdW against rev-vdW-DF2": {"on_each_member's_sign": {"agree": 0, "disagree": 0, "too_close_to_tell": 3}, "on_each_pair's_order": {"agree": 0, "disagree": 0, "too_close_to_tell": 3}, "mean_difference": 0.0, "mean_absolute_difference_as_percent_of_the_mean_size": null, "mean_absolute_difference_in_changes_between_members_as_percent_of_their_mean_size": null}, "RPBE against rev-vdW-DF2": {"on_each_member's_sign": {"agree": 0, "disagree": 0, "too_close_to_tell": 3}, "on_each_pair's_order": {"agree": 0, "disagree": 0, "too_close_to_tell": 3}, "mean_difference": 0.0, "mean_absolute_difference_as_percent_of_the_mean_size": null, "mean_absolute_difference_in_changes_between_members_as_percent_of_their_mean_size": null}}}]}